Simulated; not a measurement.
{"property": "the binding of an adsorbed atom to a step, and its effect on the step's energy", "crystal": "NiAl, in the B2 structure", "terrace": "(110)", "step": "the step along [1-11]", "guest": "Cl", "series": ["Adsorbed atoms at the step along [1-11] on NiAl(110), by the guest", "Cl adsorbed at steps, by the surface and its step"], "method": "Plane-wave PAW DFT in VASP 6.6.1, in r²SCAN+rVV10, PBEsol and RPBE, with the datasets Al, Cl and Ni (made for PBE), a cutoff of 400 eV and 0.3 eV of first-order Methfessel–Paxton smearing, from which the energies are extrapolated to none. In rVV10, b is 11.95. PBEsol relaxed the atoms, keeping their symmetry, until no force passed 0.018 eV/Å, with rough real-space projectors and 8 k-points in the whole zone. Each method's energy is a single point on that structure, stretched to the method's own bulk lattice, on 16 k-points in PBEsol and as dense a mesh in the others. The runs have no spin. There is no spin–orbit, zero-point or thermal term. No reconstruction was tried, though some real faces and edges have one. The slab is a (5 4 -1) vicinal face of 92 atoms, about 5 layers thick with its lowest 44 atoms held, whose terraces are 10.5 Å wide. It has one guest in each 9.9 Å along the steps. All sites share that cell and k-mesh, and the single points have a dipole correction.", "definitions": "The guest was relaxed from 7 hollow, bridge and top sites in the terrace's middle, and from 18 at the step: the hollows beside its edge or its foot, which is the lower terrace's first bare row, and the edge's bridges and tops, with the bridges between edge and foot. Of those starts, 4 were stopped after at most 15 steps, while still moving and over 0.5 eV above the lowest at the same place. Starts that ended alike are listed once, and one that slid to a repeat of a terrace's site nearer to a step is left out, though it can lie lower. Up to three sites at each place, within 0.15 eV of its lowest, then had each method's single point. No vibrations were calculated, so some sites may be saddles. Sites under the surface, at kinks or in place of a host's atom weren't tried, and may lie lower. The binding is the lowest energy in the terrace's middle less the lowest at the step, so a positive one means that the guest gathers at steps. The ratio of occupancies is the Boltzmann factor of that alone, for dilute guests in equilibrium. The change in the step's energy is for moving one guest from the terraces to each 9.9 Å of step. Distances are PBEsol's, with the edge and the terrace's plane taken at the unrelaxed sites, and neighbours' coordinates are along the step, across it towards the lower terrace, and up from the terrace. A change in the work function is from the clean slab's, is converged only to about 0.04 eV, and is left out where a run's density hadn't settled enough for that.", "known_errors": "This method missed our check against 30 observations of whether a guest gathers at steps, which asked it to beat always guessing steps. The sign of r²SCAN+rVV10's binding was right in 27 of the 29 that it was run on, and PBEsol's and RPBE's in 28 of 30, exactly as many as by that guess. Every wrong sign was that of a binding within about 0.06 eV of zero, and r²SCAN+rVV10's for Fe in Pt compared unlike magnetic states. The test is weak: only two of the observed guests stay on terraces, several were seen as rows and not as single atoms, and it doesn't test the binding's size. Those counts are for our usual k-mesh. On a denser one, r²SCAN+rVV10's binding of S on Cu(100) goes from just under zero to 0.02 eV, which makes that sign wrong too. The cell's size is the largest numerical error that we found. In PBEsol tests of guests on Cu, Mo and Ru, terraces about 1.5 times as wide moved the binding by 0.01 to 0.12 eV, which is 5 to 40% of those over 0.1 eV. From five to seven layers, that of Cu in Mo ranged from 0.30 to 0.35 eV. From five to eight, that of In in Cu fell from 0.13 to 0.09 eV, though on a denser k-mesh only from 0.11 to 0.10. Denser meshes moved four guests' bindings by at most 0.02 eV (17%), but that of S on a thinner slab of Cu(100) from 0.03 to 0.06 eV. For 40 guests on Cu and Ag that we chose for their sensitivity to the mesh, one 1.4 times as dense each way as our usual one moved the bindings by a median of 0.03 eV and by at most 0.05 eV, and those over 0.1 eV by 4 to 30%. On Al, a mesh 1.7 times as dense each way as our usual one moved them by up to 0.05 eV, which took that of Ag from 0.25 to 0.20 eV (20%). Relaxing in each method moved those of In and O on Cu, which have no spin, by under 0.01 eV (5%). In r²SCAN+rVV10 it lowered that of Mo in Cu, whose moment differs between methods, by 0.03 eV (19%). Randomly moved starts found no lower site in four cases.", "binding_to_the_step_eV": {"r²SCAN+rVV10": 0.68, "PBEsol": 0.63, "RPBE": 0.73}, "agreement": "The methods agree on its sign, and their range is 15% of their mean.", "lowest_at_the_step": {"r²SCAN+rVV10": "site 5", "PBEsol": "site 5", "RPBE": "site 5"}, "check_of_the_k_mesh": "On the relaxations' mesh, which is about 1.5 times as coarse each way, PBEsol's binding changes by +7 meV (1%), and its energies relative to the terrace by up to 8 meV. The values' own mesh usually errs by much less.", "log10_of_the_ratio_of_the_best_step_site's_occupancy_to_the_best_terrace_site's": {"25 °C": {"r²SCAN+rVV10": 11.5, "PBEsol": 10.7, "RPBE": 12.3}, "200 °C": {"r²SCAN+rVV10": 7.3, "PBEsol": 6.7, "RPBE": 7.8}, "400 °C": {"r²SCAN+rVV10": 5.1, "PBEsol": 4.7, "RPBE": 5.5}}, "change_in_the_step's_energy_at_this_coverage_meV_per_ang": {"r²SCAN+rVV10": -69, "PBEsol": -64, "RPBE": -72}, "clean_step_energy_from_thicker_slabs_meV_per_ang": {"r²SCAN+rVV10": 151, "PBEsol": 139, "RPBE": 115}, "sites": [{"site": 1, "place": "on the terrace", "nearest_atoms": "1 Al of the terrace at 2.32 Å and 2 Ni of the terrace at 2.39 to 2.43 Å", "above_the_terrace's_plane_ang": 1.78, "energy_relative_to_the_lowest_on_the_terrace_eV": {"r²SCAN+rVV10": 0.0, "PBEsol": 0.0, "RPBE": 0.01}, "neighbours_from_the_guest_ang": ["Al -1.31 -0.89 -1.70", "Ni 1.30 -0.77 -1.85", "Ni -0.36 1.52 -1.86", "Al 2.18 1.55 -1.77"]}, {"site": 2, "place": "on the terrace", "nearest_atoms": "1 Al of the terrace at 2.34 Å and 2 Ni of the terrace at 2.38 to 2.44 Å", "above_the_terrace's_plane_ang": 1.78, "energy_relative_to_the_lowest_on_the_terrace_eV": {"r²SCAN+rVV10": 0.04, "PBEsol": 0.03, "RPBE": 0.03}}, {"site": 3, "place": "on the terrace", "nearest_atoms": "1 Ni of the terrace at 2.36 Å and 2 Al of the terrace at 2.46 to 2.48 Å", "above_the_terrace's_plane_ang": 1.92, "energy_relative_to_the_lowest_on_the_terrace_eV": {"r²SCAN+rVV10": 0.06, "PBEsol": 0.05, "RPBE": 0.0}}, {"site": 4, "place": "on the terrace", "nearest_atoms": "1 Ni of the terrace at 2.36 Å and 2 Al of the terrace at 2.44 to 2.52 Å", "above_the_terrace's_plane_ang": 1.92, "energy_above_this_place's_lowest_in_the_relaxations_eV": {"PBEsol": 0.08}}, {"site": 5, "place": "at the step", "nearest_atoms": "1 Al of the edge at 2.23 Å and 1 Ni of the edge at 2.31 Å", "beyond_the_edge_ang": 0.8, "above_the_edge_ang": 1.56, "energy_relative_to_the_lowest_on_the_terrace_eV": {"r²SCAN+rVV10": -0.68, "PBEsol": -0.63, "RPBE": -0.73}, "neighbours_from_the_guest_ang": ["Al -1.38 -0.85 -1.54", "Ni 1.26 -0.98 -1.66"]}, {"site": 6, "place": "at the step", "nearest_atoms": "1 Al of the edge at 2.24 Å and 1 Ni of the edge at 2.27 Å", "beyond_the_edge_ang": 0.68, "above_the_edge_ang": 1.61, "energy_relative_to_the_lowest_on_the_terrace_eV": {"r²SCAN+rVV10": -0.56, "PBEsol": -0.5, "RPBE": -0.6}}, {"site": 7, "place": "at the step", "nearest_atoms": "1 Ni of the edge at 2.29 Å, 1 Al of the terrace at 2.36 Å and 1 Ni of the terrace at 2.46 Å", "beyond_the_edge_ang": -1.44, "above_the_edge_ang": 1.76, "energy_above_this_place's_lowest_in_the_relaxations_eV": {"PBEsol": 0.56}}], "clean_slab_in_PBEsol": {"work_function_eV": 4.71}, "bulk_lattices_ang": {"r²SCAN+rVV10": {"a": 2.857}, "PBEsol": {"a": 2.863}, "RPBE": {"a": 2.916}}, "run_times": ["r²SCAN+rVV10 fit of a bulk lattice, in VASP (2 atoms): 167 s on 16 vCPUs (AMD EPYC).", "PBEsol fit of a bulk lattice, in VASP (2 atoms): 41 s on 16 vCPUs (AMD EPYC).", "RPBE fit of a bulk lattice, in VASP (2 atoms): 41 s on 16 vCPUs (AMD EPYC).", "PBEsol relaxation of a slab, in VASP, 22 runs (46 to 93 atoms): 278 to 2,476 s each on 32 vCPUs (AMD EPYC, Intel Xeon).", "PBEsol relaxation of a slab, in VASP, which ended unfinished, 21 runs (93 atoms): 969 to 5,565 s each on 32 vCPUs (AMD EPYC, Intel Xeon).", "PBEsol single point of a slab, in VASP, 7 runs (92 to 93 atoms): 436 to 952 s each on 32 vCPUs (AMD EPYC, Intel Xeon).", "r²SCAN+rVV10 single point of a slab, in VASP, 5 runs (93 atoms): 1,272 to 3,041 s each on 32 vCPUs (AMD EPYC, Intel Xeon).", "RPBE single point of a slab, in VASP, 5 runs (93 atoms): 618 to 1,249 s each on 32 vCPUs (AMD EPYC)."]}